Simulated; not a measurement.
{"material": "Pnma LaFeO₃(100) on P-43m Cu₃TaS₄(110)", "family": "junctions of semiconductors and insulators", "design": {"substrate": "Cu3TaS4", "film": "LaFeO3", "fit": 1}, "method": "One abrupt interface between two stoichiometric slabs in vacuum, at 0 K, with the film strained to the substrate. Indices are on the axes of each space group's standard setting. Each crystal was relaxed beforehand in r²SCAN+rVV10 in VASP. The learned potential PET-MAD ranked its faces and endings, and with D3 chose the arrangement, and but for magnetic metals and some other magnets set the film's thinning and inner displacements and each slab's far face, which DFT holds as they are. r²SCAN+rVV10 in our DFT code (PAW, 480 eV, dipole correction) relaxed up to 6 Å on each side of the interface, and the same atoms of each slab alone, for up to three pairs of endings. The values are those of the pair with the highest work of separation less the cost of its two cuts, which is the potential's less what the bare slabs gain in DFT. Band edges are those of the unstrained bulk crystals in HSE06, plus any spin–orbit shift from r²SCAN in VASP, lined up by the atoms' potentials in each slab's middle, and followed to the interface along any field there.", "check_against_measurements": {"summary": "The valence offsets were compared with published measurements on 103 pairs, whatever face was measured, and the conduction offsets on 40, many of them derived from measured gaps. They were 0.91 and 0.93 eV off (root mean square). Half of the valence offsets were within 0.38 eV, but 19 missed by over 1 eV, and the worst by 3.9 eV. Sorted afterwards, those with a face that is said to be made neutral by a partly filled plane, or with a warning of a field, did no better than predicting no change, and those with a gap of over 6 eV were about 1.2 eV off. The work and the dipole are unchecked. About a fifth of the library was added after this comparison: most of its magnets, ordered alloys and semimetals, every crystal of over 24 atoms, and those with Pr, Nd or a noble gas.", "properties": {"valence offset": {"bar": "missed, with a mean error in a change of 0.92 eV, against a bar of 0.35 and 1.76 for predicting no change", "least_change_taken_as_resolved": "0.95 eV"}, "conduction offset": {"bar": "missed, with a mean error in a change of 0.70 eV, against a bar of 0.35 and 1.42 for predicting no change", "least_change_taken_as_resolved": "0.95 eV"}}}, "warnings": ["HSE06 can miss a magnet's gap by over 1 eV. It makes those of iron(III)'s and chromium(III)'s oxides too wide, and those of manganese(II)'s compounds too narrow.", "Nothing tests how far the two crystals would react in time, or whether this interface could be grown. Other faces, endings or oxygen contents can give very different values."], "caution": "Some of these results are doubtful; see the notes after them.", "substrate": {"formula": "Cu3TaS4", "space_group": "P-43m", "lattice_lengths_A": [5.448, 5.448, 5.448], "face": "(110)", "cells_in_the_ending": 1, "outer_planes_before_relaxing": "CuS, CuTaS₂ at 1.9 Å (the cut goes through a plane of Cu₂S₂, and leaves it partly filled, with CuS)", "on_the_relaxed_bare_face": "each element's outermost atom lies at a depth of 0.0 Å for S, 0.4 Å for Cu and 1.8 Å for Ta", "hse06_gap_eV": 2.85, "r2scan_rvv10_gap_without_spin_orbit_coupling_eV": 2.06, "spin_orbit_coupling_included": true, "bare_ionisation_energy_eV": 5.61, "bare_electron_affinity_eV": 2.76}, "film": {"formula": "LaFeO3", "space_group": "Pnma", "lattice_lengths_A": [5.544, 7.82, 5.533], "face": "(100)", "cells_in_the_ending": 1, "outer_planes_before_relaxing": "O, O at 0.4 Å, LaFe₂O₂ at 1.5 Å, La at 1.7 Å (the cut goes through a plane of O₂, and leaves it partly filled, with O)", "on_the_relaxed_bare_face": "each element's outermost atom lies at a depth of 0.0 Å for O, 1.0 Å for Fe and 1.0 Å for La", "space_group_note": "The group is that without the spins. The cell was relaxed in a magnetic order of lower symmetry.", "note": "The lattice lengths are the unstrained crystal's, and the bare levels the strained film's.", "hse06_gap_eV": 3.66, "r2scan_rvv10_gap_without_spin_orbit_coupling_eV": 1.7, "spin_orbit_coupling_included": false, "bare_ionisation_energy_eV": 6.76, "bare_electron_affinity_eV": 3.1}, "fit": "1 cell of LaFeO₃(100) on 1 of Cu₃TaS₄(110), with [001] along [001], in 42.0 Å² and 110 atoms; the film is strained by −1.5% and −1.5% in the plane and +1.3% along its normal", "values": {"valence_offset_eV": -1.43, "conduction_offset_eV": -0.61, "work_of_separation_J_per_m2": 1.22, "shortest_distance_across_A": 1.94, "interface_dipole_eV": -0.27, "alignment": "staggered (type II), with the lower conduction edge in LaFeO₃ and the higher valence edge in Cu₃TaS₄"}, "standard_errors": {}, "definitions": {"valence_offset_eV": "The film's valence edge less the substrate's.", "conduction_offset_eV": "The film's conduction edge less the substrate's.", "work_of_separation_J_per_m2": "The energy to part the interface into two relaxed slabs, with the film still strained.", "shortest_distance_across_A": "The shortest distance between an atom of the substrate and one of the film.", "interface_dipole_eV": "How far joining raises the film's levels against the substrate's, from where a common vacuum level puts them."}, "search": ["the learned potential PET-MAD, with D3's dispersion, relaxed 48 placings of 2 pairs of endings, and has a work of separation of 1.34 J/m² for this one", "Cu₃TaS₄ ends, before relaxing and in one cell of its face, in CuS, CuTaS₂ at 1.9 Å (the cut goes through a plane of Cu₂S₂, and leaves it partly filled, with CuS)", "LaFeO₃ ends, before relaxing and in one cell of its face, in O, O at 0.4 Å, LaFe₂O₂ at 1.5 Å, La at 1.7 Å (the cut goes through a plane of O₂, and leaves it partly filled, with O)", "the potential has no spin, and was given Ga in place of Fe"], "other_endings": ["in the same DFT with LaFeO₃ ending in O₂, LaFe₂O₂ at 1.2 Å, La at 1.4 Å, O₂ at 2.4 Å, which ranks 0.14 J/m² behind: valence offset −1.60 eV, conduction offset −0.79 eV, dipole −0.61 eV and work of separation 1.04 J/m², with a bare ionisation energy of 6.61 eV for LaFeO₃ and O–Cu nearest across (its joined cell's furthest atom, of S, moved 1.33 Å; less sure, for a rearranged joined cell)"], "bonding": "shortest distance across 1.94 Å (O–Cu, the film's atom first); contacts within 1.17 times their covalent radii and 0.7 Å of both atoms' shortest: O–Cu 2.4 per nm² at 1.94 Å, O–Ta 2.4 per nm² at 1.98 Å, Fe–S 2.4 per nm² at 2.46 Å, La–S 9.5 per nm² at 3.01–3.53 Å, La–Cu 2.4 per nm² at 3.67 Å", "magnetism": ["bulk LaFeO₃ is antiferromagnetic, with 4.0 µB on Fe, which came lowest from 4 collinear starts in VASP's r²SCAN before it was relaxed, by 93 meV for each magnetic atom; longer and non-collinear orders weren't tried, and the real crystal's may differ", "in our DFT code's spheres, which differ from VASP's, its magnetic atoms nearest the interface have 3.6 µB on Fe, against 3.6 µB on Fe at the bare face; inside the slab they have 3.7 to 3.8 µB on Fe", "LaFeO₃'s cells are counted as magnetic ones, and its slab's moments needn't cancel", "LaFeO₃'s edges leave out spin–orbit coupling", "with spins started as in the bulk, the joined cell has 0.0 µB, and its parts 0.0"], "moments_of_the_structures_atoms_bohr_magnetons": [-0.0, 0.0, -0.0, 0.0, -0.0, 0.0, -0.0, -0.0, 0.0, -0.0, -0.0, -0.0, -0.0, 0.0, -0.0, 0.0, -0.0, -0.0, -0.0, -0.0, 0.0, -0.0, -0.0, -0.0, 0.0, -0.0, -0.0, -0.0, -0.0, 0.0, -0.0, -0.0, -0.01, -0.01, -0.02, -0.0, -0.0, -0.01, -0.05, 0.05, -0.18, 0.18, -0.0, 0.01, 3.59, -3.56, -0.04, 0.0, -0.06, 0.02, 0.07, 0.06, -0.0, -0.01, -3.69, 3.67, -0.01, -0.0, -0.02, -0.02, 0.0, -0.01, -0.0, 0.0, 3.75, -3.71, 0.0, -0.0, -0.0, 0.01, 0.01, -0.01, -0.0, -0.0, -3.75, 3.75, -0.0, -0.0, 0.01, -0.0, -0.01, 0.01, 0.0, 0.0, 3.75, -3.75, 0.0, -0.0, -0.02, 0.0, -0.0, -0.02, -0.0, -0.01, -3.72, 3.71, -0.01, -0.0, -0.01, 0.07, -0.02, 0.02, 0.0, 0.01, 3.6, -3.65, 0.02, 0.0, 0.15, -0.09], "structure": {"cell_A": [[5.448, 0.0, 0.0], [0.0, 7.705, 0.0], [0.0, 0.0, 51.84]], "symbols": "Cu S Cu Ta S S S Cu Cu S Cu Ta S S S Cu Cu S Cu Ta S S S Cu Cu S Cu Ta S S S Cu Cu S Cu Ta S S S Cu O O La O Fe Fe O La O O O O La O Fe Fe O La O O O O La O Fe Fe O La O O O O La O Fe Fe O La O O O O La O Fe Fe O La O O O O La O Fe Fe O La O O O O La O Fe Fe O La O O", "substrate_atoms": 40, "positions_from_the_learned_potential_A": [[2.97, 6.0, 7.19], [4.17, 4.21, 6.74], [0.02, 3.92, 8.66], [2.74, 3.85, 8.56], [1.4, 5.8, 8.74], [1.37, 2.04, 8.6], [4.04, 3.8, 10.47], [2.65, 1.92, 10.52], [2.78, 5.72, 10.59], [4.05, 7.7, 10.59], [0.0, 0.0, 12.47], [2.72, 0.0, 12.47], [1.39, 1.89, 12.47], [1.39, 5.82, 12.47], [4.06, 0.0, 14.36], [2.72, 5.78, 14.4], [2.72, 1.93, 14.4], [4.06, 3.85, 14.44], [0.0, 3.85, 16.32], [2.72, 3.85, 16.32], [1.39, 5.74, 16.32], [1.39, 1.97, 16.32], [4.06, 3.85, 18.21], [2.72, 1.93, 18.25], [2.72, 5.78, 18.25], [4.06, 0.0, 18.29], [0.0, 0.0, 20.18], [2.72, 0.0, 20.18], [1.39, 1.89, 20.18], [1.39, 5.82, 20.18], [4.09, 0.0, 22.05], [2.71, 5.81, 22.13], [2.67, 1.9, 22.14], [3.77, 3.84, 22.11], [5.21, 3.06, 23.55], [2.5, 3.92, 24.25], [1.64, 6.07, 24.1], [1.44, 1.75, 24.02], [4.54, 4.19, 25.4], [3.63, 6.43, 25.02], [5.24, 3.77, 45.1], [1.55, 7.66, 45.03], [0.67, 5.63, 44.06], [3.47, 1.86, 44.12], [3.12, 7.64, 44.01], [3.62, 3.74, 44.08], [3.11, 5.59, 44.13], [0.61, 1.8, 44.0], [4.57, 3.96, 42.49], [4.79, 7.42, 43.01], [1.9, 3.57, 42.7], [2.15, 0.11, 42.37], [3.33, 5.7, 41.4], [0.24, 1.83, 41.33], [0.58, 7.65, 41.26], [0.57, 3.75, 41.26], [0.87, 5.71, 41.29], [3.28, 1.93, 41.19], [4.54, 4.08, 39.96], [4.49, 7.37, 40.1], [1.77, 3.55, 39.7], [1.77, 0.19, 39.71], [0.57, 5.72, 38.69], [3.69, 1.87, 38.59], [3.32, 7.65, 38.51], [3.32, 3.8, 38.51], [2.96, 5.72, 38.42], [0.63, 1.87, 38.32], [4.88, 4.05, 37.31], [4.88, 7.4, 37.31], [2.16, 3.55, 36.9], [2.16, 0.19, 36.9], [3.36, 5.72, 35.88], [0.24, 1.87, 35.78], [0.6, 7.65, 35.7], [0.6, 3.8, 35.7], [0.96, 5.72, 35.62], [3.29, 1.87, 35.52], [4.49, 4.05, 34.5], [4.49, 7.4, 34.5], [1.77, 3.55, 34.09], [1.77, 0.19, 34.09], [0.57, 5.72, 33.08], [3.69, 1.87, 32.98], [3.32, 7.65, 32.89], [3.32, 3.8, 32.89], [2.96, 5.72, 32.81], [0.63, 1.87, 32.71], [4.88, 4.05, 31.69], [4.88, 7.4, 31.7], [2.14, 3.56, 31.37], [2.17, 0.19, 31.26], [3.37, 5.7, 30.27], [0.27, 1.88, 30.23], [0.6, 7.67, 30.12], [0.63, 3.8, 30.12], [0.95, 5.75, 30.0], [3.31, 1.9, 29.99], [4.64, 4.04, 28.79], [4.48, 7.47, 29.03], [1.85, 3.44, 28.7], [1.68, 0.25, 28.3], [0.61, 5.76, 27.45], [3.65, 1.91, 27.42], [3.42, 7.66, 27.48], [3.23, 3.84, 27.45], [2.97, 5.77, 27.62], [0.56, 1.9, 26.98], [4.8, 7.46, 26.2], [1.79, 3.79, 26.13]], "relaxed_positions_A": [[2.97, 6.0, 7.19], [4.17, 4.21, 6.74], [0.02, 3.92, 8.66], [2.74, 3.85, 8.56], [1.4, 5.8, 8.74], [1.37, 2.04, 8.6], [4.04, 3.8, 10.47], [2.65, 1.92, 10.52], [2.78, 5.72, 10.59], [4.05, 7.7, 10.59], [0.0, 0.0, 12.47], [2.72, 0.0, 12.47], [1.39, 1.89, 12.47], [1.39, 5.82, 12.47], [4.06, 0.0, 14.36], [2.72, 5.78, 14.4], [2.72, 1.93, 14.4], [4.06, 3.85, 14.44], [0.0, 3.85, 16.32], [2.72, 3.85, 16.32], [1.39, 5.74, 16.32], [1.39, 1.97, 16.32], [4.06, 3.85, 18.21], [2.72, 1.93, 18.25], [2.72, 5.78, 18.25], [4.06, 0.0, 18.29], [0.0, 0.0, 20.18], [2.72, 0.0, 20.18], [1.39, 1.89, 20.18], [1.39, 5.82, 20.18], [4.1, 0.02, 22.04], [2.72, 5.82, 22.15], [2.7, 1.91, 22.14], [3.79, 3.86, 22.08], [5.17, 3.02, 23.53], [2.48, 3.93, 24.25], [1.66, 6.12, 24.12], [1.42, 1.75, 23.99], [4.53, 4.21, 25.38], [3.68, 6.41, 25.05], [5.26, 3.78, 45.15], [1.57, 7.66, 45.09], [0.69, 5.63, 44.12], [3.49, 1.86, 44.18], [3.14, 7.64, 44.07], [3.64, 3.75, 44.14], [3.13, 5.59, 44.19], [0.62, 1.81, 44.05], [4.59, 3.96, 42.55], [4.81, 7.42, 43.07], [1.91, 3.57, 42.76], [2.17, 0.12, 42.42], [3.35, 5.71, 41.46], [0.25, 1.83, 41.39], [0.59, 7.65, 41.32], [0.58, 3.76, 41.32], [0.89, 5.72, 41.34], [3.29, 1.93, 41.25], [4.56, 4.08, 40.02], [4.5, 7.37, 40.16], [1.79, 3.55, 39.76], [1.78, 0.2, 39.76], [0.59, 5.72, 38.75], [3.71, 1.87, 38.65], [3.34, 7.65, 38.56], [3.34, 3.8, 38.56], [2.98, 5.72, 38.48], [0.65, 1.87, 38.38], [4.9, 4.05, 37.36], [4.9, 7.4, 37.37], [2.17, 3.55, 36.95], [2.18, 0.2, 36.95], [3.37, 5.72, 35.94], [0.25, 1.87, 35.84], [0.62, 7.65, 35.75], [0.62, 3.8, 35.76], [0.98, 5.72, 35.67], [3.31, 1.87, 35.57], [4.51, 4.05, 34.56], [4.51, 7.4, 34.56], [1.79, 3.55, 34.15], [1.78, 0.2, 34.15], [0.59, 5.72, 33.13], [3.71, 1.87, 33.03], [3.34, 7.65, 32.95], [3.34, 3.8, 32.95], [2.98, 5.72, 32.86], [0.65, 1.87, 32.76], [4.9, 4.05, 31.75], [4.9, 7.4, 31.75], [2.17, 3.54, 31.37], [2.19, 0.2, 31.29], [3.38, 5.71, 30.32], [0.24, 1.87, 30.3], [0.61, 7.68, 30.13], [0.63, 3.79, 30.13], [0.98, 5.75, 30.01], [3.31, 1.89, 29.98], [4.6, 4.06, 28.84], [4.44, 7.46, 29.05], [1.8, 3.4, 28.66], [1.63, 0.27, 28.29], [0.62, 5.74, 27.47], [3.67, 1.89, 27.43], [3.4, 7.64, 27.46], [3.24, 3.83, 27.44], [2.96, 5.76, 27.65], [0.55, 1.87, 26.92], [4.85, 7.43, 26.21], [1.77, 3.81, 26.1]], "largest_force_eV_per_A": 0.062}, "notes_on_the_results": {"warnings": ["Cu₃TaS₄'s bare levels, and so the dipole, are those of its partly filled plane, and may be far from a real surface's. So may the line-up, where the crystals hardly bond.", "LaFeO₃'s bare levels, and so the dipole, are those of its partly filled plane, and may be far from a real surface's. So may the line-up, where the crystals hardly bond.", "The joined cell has rearranged, moving an atom of Cu in Cu₃TaS₄ by 1.5 Å, and another search could end elsewhere."]}, "run_times": ["structure search with the learned potential PET-MAD and D3 (110 atoms): 478 s on 16 vCPUs (AMD EPYC).", "r²SCAN+rVV10 potentials and edges of a bulk crystal in our DFT code, 2 runs (8 to 20 atoms): 9 to 11 s each on 16 vCPUs (AMD EPYC).", "HSE06 band edges of a bulk crystal in our DFT code, 2 runs (8 to 20 atoms): 15 to 29 s each on 16 vCPUs (AMD EPYC).", "r²SCAN+rVV10 relaxation of a slab in our DFT code, 5 runs (40 to 110 atoms): 45 to 905 s each on 16 vCPUs (Intel Xeon).", "r²SCAN+rVV10 single point of a slab in our DFT code, 5 runs (40 to 110 atoms): 48 to 420 s each on 16 vCPUs (Intel Xeon)."]}